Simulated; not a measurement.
{"formula": "Y2MnO2Se2", "space_group": "P-4m2", "property": "surface energy and band edges", "of": {"face": "(1 0 3)", "terminations": ["O (out of MnO), with Y at 0.30 Å beneath it as cut", "Se, with Mn (out of MnO) at 0.11 Å and O at 1.29 Å beneath it as cut"]}, "method": {"name": "r²SCAN on a slab, with HSE06 for the band edges that are marked so", "program": "dft"}, "notes": ["The cut isn't flat, but goes round some atoms.", "The cut breaks 14.2 Y–Se (3.23 Å), 3.5 Y–O (2.23 Å) and 1.8 Mn–Se (2.52 Å) bonds per nm², for the two new faces together.", "The slab's two sides differ, so its energy and stress are their means, and any pair of numbers is in the order of the terminations.", "The slab is bare and stoichiometric. A learned potential (PET-OMat) chose its cut and starting positions, from which r²SCAN relaxed it, with its middle held.", "The remaining notes are on the crystal's structure and ground state.", "r²SCAN can choose the wrong magnetic order, or give one to a crystal that really has none."], "caution": "Some of these results are doubtful; see the notes after them.", "values": {"mean_surface_energy_J_per_m2": null, "ionisation_energy_eV": null, "electron_affinity_eV": null}, "structure": {"cell": {"a": 3.857, "c": 8.95}, "sites": [["Y", "2g", 0, 0.5, 0.3753], ["Mn", "1a", 0, 0, 0], ["O", "1c", 0.5, 0.5, 0.5], ["O", "1d", 0, 0, 0.5], ["Se", "2g", 0, 0.5, 0.8184]], "relaxed_in": "r²SCAN", "starting_structure": "a guess, made by putting other elements into another crystal's structure, and relaxing or resizing it with learned potentials", "slab": {"atoms": 112, "thickness_A": 18.9, "surface_cell": {"a": 7.71, "b": 14.63, "gamma": 90.0}}}, "ground_state": {"method": "r²SCAN", "program": "dft", "energy_above_hull_meV_per_atom": 17, "magnetic_order": "antiferromagnetic"}, "notes_on_the_results": {"notes": ["The slab, or the cell that it's set against, may not have kept the crystal's state of spins and orbitals, since the slab has under a quarter of that cell's gap. So its figures are unreliable, and none is given as a value.", "The remaining notes are on the crystal's structure and ground state.", "Learned potentials relaxed some other structures of this formula and put them higher, and DFT didn't calculate them, so one may still be lower.", "Without a U, the gap in r²SCAN of a compound with moments on an open d shell can be several times too narrow."], "on_the_method": {"known_error": "None applies, since it gives no value."}}, "run_times": {"this_property": ["The learned potential PET-OMat, first guess at the structure, which DFT may not use (14 atoms): 7 s on 4 vCPUs (Intel Xeon).", "The learned potential PET-OMat, screening and relaxations of candidate slabs, 7 runs: from 42 s (at most 96 atoms, 1 face) to 3.0 min (at most 96 atoms, 11 faces) on 16 vCPUs, summing to 10 min.", "r²SCAN single point, 23 runs (spin-polarised): from 16 s (14 atoms, 66 k-points) to 60 min (112 atoms, 32 k-points, cell with vacuum) on 16 vCPUs, summing to 2.7 h.", "r²SCAN single point, 4 runs (14 atoms, spin-polarised): from 25 s (48 k-points) to 2.1 min (120 k-points) on 4 vCPUs, summing to 5.0 min.", "r²SCAN single point, 3 runs (spin-polarised, cell with vacuum): from 10 min (112 atoms, 32 k-points) to 28 min (126 atoms, 24 k-points) on 32 vCPUs, summing to 54 min.", "r²SCAN relaxation in a fixed cell, 3 runs (spin-polarised, cell with vacuum): from 3.7 min (70 atoms, 6 k-points, 7 steps) to 17 min (112 atoms, 15 k-points, 4 steps) on 16 vCPUs (AMD EPYC), summing to 34 min.", "HSE06 single point with band energies (14 atoms, 32 k-points, bands at 2 k-points, spin-polarised): 44 s on 16 vCPUs (AMD EPYC).", "r²SCAN single point with band energies (14 atoms, 32 k-points, bands at 1 k-point, spin-polarised): 29 s on 4 vCPUs (Intel Xeon).", "HSE06 single point (70 atoms, 6 k-points, spin-polarised, cell with vacuum): 7.5 min on 32 vCPUs (AMD EPYC).", "Together these used 89 vCPU-hours.", "These runs were for 8 cuts of its faces together."]}}